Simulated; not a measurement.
{"reaction": "Ir(acac) + HI → IrH(acac)I", "what": "Oxidative addition in the gas: the metal inserts into the I–H bond of HI.", "abbreviations": {"acac": "acetylacetonate, C5H7O2"}, "about": "One reaction of two uncharged molecules in the gas. The first is a precursor for atomic layer or chemical vapour deposition, a fragment of one or the product of its earlier exchanges, and the other a co-reactant, etchant, by-product or radical that it may meet. Such reactions run where doses overlap, and are only analogues of those on a surface. The reaction was listed by rule, so the same pair may react faster in another way, and its molecules may never have been made. Each is taken as a monomer, though some, such as BH3 and many of Al's, dimerise. Formulas show which atoms are joined, and no multiple bonds.", "method": {"program": "PySCF 2.15.1, in Gaussian basis sets with density fitting. Elements beyond Kr have scalar-relativistic core potentials, and lighter ones no relativity.", "search": "The learned potential OrbMol-v2 searched each molecule's shapes, conformers and spins. It sought the path from random guesses with the bonds half made, and by drawing the free molecules together, and followed each saddle down on both sides. Isomers of one complex are taken to interconvert freely.", "structures": "The lowest few forms of each molecule and the lowest path's saddles were relaxed in ωB97X-D3(BJ), in def2-TZVP with def2-SVP on C and H. So were that path's intermediates, and the reactants' complex and the deepest one where the potential binds them by over 34 kJ/mol, in one whole spin. That functional also gave the harmonic vibrations (by finite differences), the dipoles, the Mayer bond orders and the Hirshfeld charges, whose free atoms are spherical, spin-restricted Hartree–Fock ones.", "energies": "Single points on those structures in def2-TZVPD, with no counterpoise correction. ωB97M-V is the main method, and each molecule has the spin that is lowest in it. Open shells are unrestricted, and so is a singlet saddle, pair's complex or molecule with a partly filled d shell, where ωB97X-D3(BJ) finds that lower. Those states were tested for stability only in that functional, from which the others start. The d⁰ molecules of Cr, Ru and Os were tested too, unless a doubt says otherwise, but are taken as open shells only where all four functionals prefer that by 8 kJ/mol or more, since exact exchange favours it. Other singlet molecules are restricted and untested. r²SCAN has no exact exchange, and usually puts barriers too low. Spin–orbit coupling is left out, but for the levels of free O, OH and halogen atoms, which are from separate first-order PBE0 runs in our DFT code.", "CCSD(T)": "On restricted Hartree–Fock orbitals with a frozen core, in def2-TZVPP, plus MP2's change on going to def2-QZVPP. It isn't extrapolated to a complete basis. Transition metals' outer s and p shells, and the d shells of Ga to Br and In to I, are correlated in these valence bases with no counterpoise correction, which overbinds their saddles and complexes (by up to 26 kJ/mol, or 39%, in a few tests in MP2).", "thermal_terms": "Ideal gases at 1 bar, of rigid rotors with unscaled harmonic vibrations, each in one conformer. The entropy of modes under about 100 cm⁻¹ is damped by Grimme's formula. All the methods share these terms.", "rates": "Transition-state theory from the free reactants over each saddle, with Eckart's tunnelling. That is in series with their meeting, as hard spheres 5 Å across, and with the products' parting, by detailed balance with such a meeting (or for a single product, with its falling apart at kT/h). They're forward rates, in the limit of high pressure, with any complex in a steady state. An error of 10 kJ/mol changes one eightfold at 300 °C. The shared entropies' error can be tenfold too, and isn't in the spread."}, "known_errors": ["Against measurements on small molecules, ωB97M-V missed three of our five marks. Its reaction enthalpies are off by 7 kJ/mol on average (8%) in 27 cases with no transition metal, which passed, and by 20 (24%) in 14 with one, which missed. Its 16 rates of abstraction are off threefold on average, which passed. Its 12 other rates are off twentyfold, and their changes between like cases by 106%, which missed. The worst are its only two of transition metals: Ti(NMe2)4 with NH3 is ten million times too slow, for no known reason, and Fe(CO)4 with H2, which changes spin, 20,000 times too fast. Its 20 activation energies are off by 7 kJ/mol (42%), which missed. In that order CCSD(T), which lacks that Ti case, is off by 6%, 16%, elevenfold, eightfold and 21%. Four more cases have no calculated rate. Nearly all the rates are of silanes and germanes, and none is of Mo, W, Ru, Rh or Ir, nor of an exchange between centres, a silylation, an addition to an oxo or a transfer of O.", "In 47 random cases with a rate, most of them small, a separate search from other random starts gave one over ten times higher in 1 (2%), by 300,000 times, and over ten times lower in 2.", "DFT refines only the potential's lowest saddle for a stage, unless that fails. "], "molecules": {"Ir(acac)": {"spin": "singlet", "charges_e": ["Ir +0.05"], "dipole_D": 2.35, "symmetry_number": 2}, "HI": {"spin": "singlet", "reacting_bonds": ["I–H 1.61 Å, order 0.99"], "charges_e": ["I -0.06"], "dipole_D": 0.51, "symmetry_number": 1}, "IrH(acac)I": {"spin": "singlet", "reacting_bonds": ["Ir–I 2.54 Å, order 1.03", "Ir–H 1.53 Å, order 0.98"], "charges_e": ["Ir +0.24"], "dipole_D": 6.79, "symmetry_number": 1}}, "the_parted_bond_in_the_product": "I–H 2.99 Å, order 0.04", "reaction_enthalpy_at_298_K_kJ_mol": {"ωB97M-V": -280.5, "PW6B95-D3(BJ)": -278.1, "PBE0-D3(BJ)": -287.3, "r²SCAN-D4": -293.9, "CCSD(T)": -284.5, "range": "15.8 kJ/mol, 6% of their mean size", "signs": "agree"}, "of_which_zero_point_kJ_mol": 8.8, "reaction_entropy_at_298_K_J_mol_K": -134.3, "ωB97M-V_reaction_free_energy_at_1_bar_kJ_mol": {"100 °C": -229.7, "200 °C": -215.5, "300 °C": -201.2, "400 °C": -186.9}, "paths": [{"whole_spin": "singlet", "tries": 80, "path": "The lowest found. A lower one may exist.", "stages": [{"no_barrier": "On the potential the free reactants can fall together into the product with no barrier. ωB97X-D3(BJ) single points at 18 places on that approach, from +3 to -312 kJ/mol over those molecules in their lowest spins, show none over 4 kJ/mol, though one between two of them wouldn't show, and that functional and basis tend to bind more than ωB97M-V does."}], "lowest_complexes_found": [{"what": "the reactants' complex", "enthalpy_over_the_free_reactants_at_298_K_kJ_mol": {"ωB97M-V": -116.4, "PW6B95-D3(BJ)": -118.7, "PBE0-D3(BJ)": -124.9, "r²SCAN-D4": -124.3, "range": "8.5 kJ/mol, 7% of their mean size", "signs": "agree"}, "entropy_at_298_K_J_mol_K": -131.1, "parting": ["I–H 1.63 Å, order 0.92"], "forming": ["Ir–I 2.52 Å, order 0.80", "Ir–H 3.35 Å, order 0.04"], "charge_on_the_first_reactants_atoms_e": -0.18}]}], "rates": {"no_saddle": "The methods enter only by the reaction's free energy, so their agreement says nothing of the rate's error.", "°C": [100, 200, 300, 400], "log10_rate_constant_cm3_per_molecule_and_s": {"hard spheres": [-9.6, -9.6, -9.5, -9.5]}, "ωB97M-V_log10_chance_per_collision": [0.0, 0.0, 0.0, 0.0], "ωB97M-V_limited_at_300_°C_by": "the reactants' meeting, so this is only a ceiling, and the need to line up can make the real rate far lower"}, "doubts": ["A single product has to lose its energy in collisions, so at a reactor's low pressure the rate can be far lower, or the product may fall apart in another way."], "run_times": ["search over shapes, conformers and spins, with the learned potential OrbMol-v2, 3 runs (2 to 17 atoms): 7 to 56 s each on 4 vCPUs (AMD EPYC, Intel Xeon).", "ωB97X-D3(BJ) relaxations and vibrations, and single points in four functionals, in PySCF, 2 runs (15 to 17 atoms): 2,078 to 4,473 s each on 8 vCPUs (AMD EPYC).", "ωB97X-D3(BJ) relaxations and vibrations, and single points in four functionals, in PySCF (2 atoms): 11 s on 4 vCPUs (AMD EPYC).", "search for a reaction's path, with the learned potential OrbMol-v2 (17 atoms): 363 s on 16 vCPUs (AMD EPYC).", "ωB97X-D3(BJ) single points along a path, in PySCF (17 atoms): 886 s on 8 vCPUs (AMD EPYC).", "ωB97X-D3(BJ) relaxation of a complex, its vibrations, and single points in four functionals, in PySCF (17 atoms): 2,003 s on 8 vCPUs (AMD EPYC).", "CCSD(T) in a triple-zeta basis, and MP2 in that and a quadruple-zeta one, in PySCF, 2 runs (15 to 17 atoms): 4,053 to 8,621 s each on 32 vCPUs (AMD EPYC).", "CCSD(T) in a triple-zeta basis, and MP2 in that and a quadruple-zeta one, in PySCF (2 atoms): 5 s on 4 vCPUs (AMD EPYC)."]}